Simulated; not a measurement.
{"material": "Fm-3m Ag(110) on F-43m CdS(110)", "family": "metals on semiconductors and insulators", "design": {"substrate": "CdS F-43m", "film": "Ag", "fit": 1}, "method": "One abrupt interface between two stoichiometric slabs in vacuum, at 0 K, with the film strained to the substrate. Indices are on the axes of each space group's standard setting. Each crystal was relaxed beforehand in r²SCAN+rVV10 in VASP. The learned potential PET-MAD ranked its faces and endings, and with D3 chose the arrangement, and but for magnetic metals and some other magnets set the film's thinning and inner displacements and each slab's far face, which DFT holds as they are. r²SCAN+rVV10 in our DFT code (PAW, 480 eV, dipole correction) relaxed up to 6 Å on each side of the interface, and the same atoms of each slab alone, for up to three pairs of endings. The values are those of the pair with the highest work of separation less the cost of its two cuts, which is the potential's less what the bare slabs gain in DFT. Band edges are those of the unstrained bulk crystals in HSE06, plus any spin–orbit shift from r²SCAN in VASP, lined up by the atoms' potentials in each slab's middle, and followed to the interface along any field there.", "check_against_measurements": {"summary": "The barriers were compared with published measurements on 249 pairs, whatever face was measured and with a pair's two barriers related by its measured gap, and were 0.45 eV off for electrons and 0.53 for holes (root mean square), with the largest misses on wide gaps. Their differences between two substrates under one metal beat predicting none, though for electrons only narrowly without the gaps of over 5 eV, but those between two metals on one substrate didn't: they were 0.44 eV off against 0.38, though 70% of those measured at 0.2 eV or more had the right sign. The works were compared with those of 62 pairs, mostly from liquid drops on ceramics or glass and then raised by 28% (the median by which the solid metals' calculated surface energies exceed their liquids' measured surface tensions), and were 0.76 J/m² too high on average, most of all on nitrides, SiC and diamond, and their differences were worse than predicting none (1.04 against 0.54 J/m²). The dipole is unchecked. Where two metals' barriers were calculated to differ by 0.65 eV or more, the measured difference was typically a third of that, so a ranking of metals is the calculation's, and may not hold in real contacts. The 25 electron barriers that were calculated at 0.6 eV or less, with 1.5 eV or more for holes, were 0.5 eV too low on average. About a fifth of the library was added after this comparison: most of its magnets, ordered alloys and semimetals, every crystal of over 24 atoms, and those with Pr, Nd or a noble gas. Eleven electron barriers with those metals, seven of them Cr's, were then 0.77 eV off, or 0.43 without Cr on BN, which was 2.2 eV too low. Three more were stopped unfinished.", "properties": {"electron barrier": {"bar": "missed, with an error in a change of substrate of 0.63 eV, against a bar of 0.40 and 1.31 for predicting no change", "least_change_taken_as_resolved": "0.65 eV"}, "hole barrier": {"bar": "missed, with an error in a change of substrate of 0.80 eV, against a bar of 0.40 and 1.71 for predicting no change", "least_change_taken_as_resolved": "0.8 eV"}}, "failed": {"a barrier's change between two metals on one substrate": "an error of 0.44 eV, against a bar of 0.40 and 0.38 for predicting no change", "work of separation": "an error in a change of 1.04 J/m², against a bar of 0.45 and 0.54 for predicting no change"}}, "known_limit": "Against measurements of liquid metals on crystals with a gap, this method's works of separation did worse than predicting no change. They are those of ideal, clean faces, and can be many times the measured ones, above all on diamond, SiC and nitrides. Our DFT code often warns that a k-mesh, which is shifted off Γ, lacks the crystal's symmetry. For 107 bulk crystals with that warning, the HSE06 gaps were within 0.1 eV of VASP's. Its effect on the slabs is untested.", "warnings": ["Nothing tests how far the two crystals would react in time, or whether this interface could be grown. Other faces, endings or oxygen contents can give very different values."], "substrate": {"formula": "CdS", "space_group": "F-43m", "lattice_lengths_A": [5.862, 5.862, 5.862], "face": "(110)", "cells_in_the_ending": 1, "outer_planes_before_relaxing": "CdS, CdS at 2.1 Å", "on_the_relaxed_bare_face": "each element's outermost atom lies at a depth of 0.0 Å for S and 0.7 Å for Cd", "hse06_gap_eV": 2.11, "r2scan_rvv10_gap_without_spin_orbit_coupling_eV": 1.5, "spin_orbit_coupling_included": true, "bare_ionisation_energy_eV": 6.69, "bare_electron_affinity_eV": 4.58}, "film": {"formula": "Ag", "space_group": "Fm-3m", "lattice_lengths_A": [4.083, 4.083, 4.083], "face": "(110)", "cells_in_the_ending": 1, "outer_planes_before_relaxing": "Ag, Ag at 1.4 Å, Ag at 2.9 Å", "note": "The lattice lengths are the unstrained crystal's, and the bare levels the strained film's.", "bare_work_function_eV": 4.22}, "fit": "2 cells of Ag(110) on 1 of CdS(110), with [001] along [1-10], in 24.3 Å² and 38 atoms; the film is strained by +1.5% and +1.5% in the plane and −0.9% along its normal", "values": {"electron_barrier_eV": 0.55, "hole_barrier_eV": 1.56, "work_of_separation_J_per_m2": 1.09, "shortest_distance_across_A": 2.52, "interface_dipole_eV": -0.91}, "standard_errors": {}, "definitions": {"electron_barrier_eV": "The substrate's conduction edge less the Fermi level.", "hole_barrier_eV": "The Fermi level less the substrate's valence edge.", "work_of_separation_J_per_m2": "The energy to part the interface into two relaxed slabs, with the film still strained.", "shortest_distance_across_A": "The shortest distance between an atom of the substrate and one of the film.", "interface_dipole_eV": "How far joining raises the film's levels against the substrate's, from where a common vacuum level puts them."}, "search": ["the learned potential PET-MAD, with D3's dispersion, relaxed 32 placings, and has a work of separation of 1.12 J/m² for this one", "CdS ends, before relaxing and in one cell of its face, in CdS, CdS at 2.1 Å"], "other_endings": [], "bonding": "shortest distance across 2.52 Å (Ag–S, the film's atom first); contacts within 1.17 times their covalent radii and 0.7 Å of both atoms' shortest: Ag–S 8.2 per nm² at 2.52–2.64 Å, Ag–Cd 12.3 per nm² at 2.81–3.28 Å", "structure": {"cell_A": [[4.145, 0.0, 0.0], [0.0, 5.862, 0.0], [0.0, 0.0, 46.08]], "symbols": "Cd S Cd S Cd S Cd S Cd S Cd S Cd S Cd S Cd S Cd S Cd S Ag Ag Ag Ag Ag Ag Ag Ag Ag Ag Ag Ag Ag Ag Ag Ag", "substrate_atoms": 22, "positions_from_the_learned_potential_A": [[0.01, 0.44, 7.4], [2.08, 1.59, 6.75], [2.08, 2.96, 8.85], [0.01, 4.42, 9.02], [0.0, 0.05, 11.08], [2.08, 1.51, 10.99], [2.07, 2.93, 13.09], [0.0, 4.4, 13.09], [0.0, 0.0, 15.17], [2.07, 1.47, 15.17], [2.07, 2.93, 17.24], [0.0, 4.4, 17.24], [0.0, 0.0, 19.31], [2.07, 1.47, 19.31], [2.07, 2.93, 21.38], [0.0, 4.4, 21.38], [4.13, 5.85, 23.46], [2.06, 1.44, 23.43], [2.06, 2.96, 25.42], [4.13, 4.4, 25.56], [4.11, 5.68, 27.74], [2.04, 1.41, 27.44], [4.1, 4.44, 39.33], [2.03, 2.98, 38.05], [4.1, 4.45, 36.55], [2.03, 2.98, 35.15], [4.1, 4.43, 33.71], [2.03, 3.0, 32.24], [4.1, 4.42, 30.78], [2.03, 3.04, 29.36], [4.1, 1.51, 39.33], [2.03, 0.05, 38.05], [4.1, 1.52, 36.55], [2.03, 0.05, 35.15], [4.1, 1.53, 33.72], [2.03, 0.05, 32.36], [4.1, 1.52, 30.89], [2.03, 0.01, 29.63]], "relaxed_positions_A": [[0.01, 0.44, 7.4], [2.08, 1.59, 6.75], [2.08, 2.96, 8.85], [0.01, 4.42, 9.02], [0.0, 0.05, 11.08], [2.08, 1.51, 10.99], [2.07, 2.93, 13.09], [0.0, 4.4, 13.09], [0.0, 0.0, 15.17], [2.07, 1.47, 15.17], [2.07, 2.93, 17.24], [0.0, 4.4, 17.24], [0.0, 0.0, 19.31], [2.07, 1.47, 19.31], [2.07, 2.93, 21.38], [0.0, 4.4, 21.38], [4.13, 5.85, 23.48], [2.06, 1.44, 23.42], [2.05, 2.96, 25.43], [4.13, 4.4, 25.55], [4.11, 5.68, 27.76], [2.04, 1.42, 27.43], [4.1, 4.44, 39.34], [2.03, 2.98, 38.06], [4.1, 4.45, 36.56], [2.03, 2.98, 35.16], [4.1, 4.43, 33.7], [2.03, 2.98, 32.25], [4.11, 4.41, 30.79], [2.03, 3.01, 29.38], [4.1, 1.51, 39.34], [2.03, 0.05, 38.06], [4.1, 1.52, 36.56], [2.03, 0.05, 35.16], [4.1, 1.54, 33.73], [2.03, 0.05, 32.38], [4.1, 1.51, 30.86], [2.03, -0.01, 29.64]], "largest_force_eV_per_A": 0.042}, "run_times": ["structure search with the learned potential PET-MAD and D3 (38 atoms): 77 s on 16 vCPUs (AMD EPYC).", "r²SCAN+rVV10 potentials and edges of a bulk crystal in our DFT code (2 atoms): 13 s on 16 vCPUs (Intel Xeon).", "HSE06 band edges of a bulk crystal in our DFT code (2 atoms): 7 s on 16 vCPUs (Intel Xeon).", "r²SCAN+rVV10 relaxation of a slab in our DFT code, 3 runs (16 to 38 atoms): 15 to 46 s each on 16 vCPUs (AMD EPYC, Intel Xeon).", "r²SCAN+rVV10 single point of a slab in our DFT code, 3 runs (16 to 38 atoms): 24 to 60 s each on 16 vCPUs (AMD EPYC, Intel Xeon)."]}